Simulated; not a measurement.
{"series": "Reactions of Rh(acac)(CO) in the gas: oxidative addition", "what_changes": "the other molecule", "about": "These values are gathered from the members' own records, and the series may have further members that aren't given here. A pair of members is compared in the methods that have both. The methods disagree on it if two put it in opposite orders, each by more than any stated margin, and it's otherwise too close to tell if one is within that margin. Signs are counted likewise. A percentage is null where the mean size is within the margin. Agreement between methods doesn't show that they're right.", "quantities": [{"quantity": "the reaction's enthalpy at 298 K, in kJ/mol", "methods_and_checks": ["Single points in def2-TZVPD in PySCF, on ωB97X-D3(BJ) structures (or in a few cases ωB97X-V's) that the learned potential OrbMol-v2 proposed, with harmonic thermal terms. Each is one reaction of free molecules in the gas, which was listed by rule, and the pair may react faster in another way. Against measurements on small molecules, ωB97M-V missed three of our five marks. Its reaction enthalpies are off by 7 kJ/mol on average (8%) in 27 cases with no transition metal, which passed, and by 20 (24%) in 14 with one, which missed. Its 16 rates of abstraction are off threefold on average, which passed. Its 12 other rates are off twentyfold, and their changes between like cases by 106%, which missed. The worst are its only two of transition metals: Ti(NMe2)4 with NH3 is ten million times too slow, for no known reason, and Fe(CO)4 with H2, which changes spin, 20,000 times too fast. Its 20 activation energies are off by 7 kJ/mol (42%), which missed. In that order CCSD(T), which lacks that Ti case, is off by 6%, 16%, elevenfold, eightfold and 21%. Four more cases have no calculated rate. Nearly all the rates are of silanes and germanes, and none is of Mo, W, Ru, Rh or Ir, nor of an exchange between centres, a silylation, an addition to an oxo or a transfer of O."], "members": [{"member": "Rh(acac)(CO) + CH3CH2I → Rh(C2H5)(acac)I(CO) (acac is acetylacetonate, C5H7O2)", "note": "Its own record has doubts.", "ωB97M-V": -158.4, "PW6B95-D3(BJ)": -159.7, "PBE0-D3(BJ)": -167.2, "r²SCAN-D4": -192.7}, {"member": "Rh(acac)(CO) + CH3OH → RhH(CH3O)(acac)(CO) (acac is acetylacetonate, C5H7O2)", "note": "Its own record has doubts.", "ωB97M-V": -27.9, "PW6B95-D3(BJ)": -21.6, "PBE0-D3(BJ)": -28.3, "r²SCAN-D4": -62.8}, {"member": "Rh(acac)(CO) + CH4 → RhH(acac)(CH3)(CO) (acac is acetylacetonate, C5H7O2)", "note": "Its own record has doubts.", "ωB97M-V": -25.5, "PW6B95-D3(BJ)": -17.1, "PBE0-D3(BJ)": -32.5, "r²SCAN-D4": -53.4}, {"member": "Rh(acac)(CO) + Cl2 → Rh(acac)Cl2(CO) (acac is acetylacetonate, C5H7O2)", "note": "Its own record has doubts.", "ωB97M-V": -241.9, "PW6B95-D3(BJ)": -237.7, "PBE0-D3(BJ)": -243.4, "r²SCAN-D4": -277.1}, {"member": "Rh(acac)(CO) + GeH4 → RhH(GeH3)(acac)(CO) (acac is acetylacetonate, C5H7O2)", "note": "Its own record has doubts.", "ωB97M-V": -149.5, "PW6B95-D3(BJ)": -147.3, "PBE0-D3(BJ)": -160.6, "r²SCAN-D4": -175.1}, {"member": "Rh(acac)(CO) + H2O → RhH(acac)(OH)(CO) (acac is acetylacetonate, C5H7O2)", "note": "Its own record has doubts.", "ωB97M-V": -25.4, "PW6B95-D3(BJ)": -18.2, "PBE0-D3(BJ)": -25.3, "r²SCAN-D4": -57.8}, {"member": "Rh(acac)(CO) + H2S → RhH(acac)(SH)(CO) (acac is acetylacetonate, C5H7O2)", "note": "Its own record has doubts.", "ωB97M-V": -108.8, "PW6B95-D3(BJ)": -106.7, "PBE0-D3(BJ)": -119.8, "r²SCAN-D4": -143.1}, {"member": "Rh(acac)(CO) + HBr → RhH(acac)Br(CO) (acac is acetylacetonate, C5H7O2)", "note": "Its own record has doubts.", "ωB97M-V": -137.9, "PW6B95-D3(BJ)": -134.0, "PBE0-D3(BJ)": -144.0, "r²SCAN-D4": -164.6}, {"member": "Rh(acac)(CO) + HCl → RhH(acac)Cl(CO) (acac is acetylacetonate, C5H7O2)", "note": "Its own record has doubts.", "ωB97M-V": -116.7, "PW6B95-D3(BJ)": -111.5, "PBE0-D3(BJ)": -120.5, "r²SCAN-D4": -143.4}, {"member": "Rh(acac)(CO) + HF → RhH(acac)F(CO) (acac is acetylacetonate, C5H7O2)", "note": "Its own record has doubts.", "ωB97M-V": -47.1, "PW6B95-D3(BJ)": -39.5, "PBE0-D3(BJ)": -43.6, "r²SCAN-D4": -77.8}, {"member": "Rh(acac)(CO) + HI → RhH(acac)I(CO) (acac is acetylacetonate, C5H7O2)", "note": "Its own record has doubts.", "ωB97M-V": -153.0, "PW6B95-D3(BJ)": -151.9, "PBE0-D3(BJ)": -163.1, "r²SCAN-D4": -181.8}, {"member": "Rh(acac)(CO) + N2H4 → Rh(acac)(NH2)2(CO) (acac is acetylacetonate, C5H7O2)", "note": "Its own record has doubts.", "ωB97M-V": -106.1, "PW6B95-D3(BJ)": -102.0, "PBE0-D3(BJ)": -106.5, "r²SCAN-D4": -151.2}, {"member": "Rh(acac)(CO) + NH3 → RhH(acac)(NH2)(CO) (acac is acetylacetonate, C5H7O2)", "note": "Its own record has doubts.", "ωB97M-V": -28.4, "PW6B95-D3(BJ)": -22.0, "PBE0-D3(BJ)": -33.6, "r²SCAN-D4": -63.0}, {"member": "Rh(acac)(CO) + PH3 → RhH(acac)(PH2)(CO) (acac is acetylacetonate, C5H7O2)", "note": "Its own record has doubts.", "ωB97M-V": -119.8, "PW6B95-D3(BJ)": -121.4, "PBE0-D3(BJ)": -136.4, "r²SCAN-D4": -151.3}, {"member": "Rh(acac)(CO) + SiH2Cl2 → Rh(SiH2Cl)(acac)Cl(CO) (acac is acetylacetonate, C5H7O2)", "note": "Its own record has doubts.", "ωB97M-V": -115.9, "PW6B95-D3(BJ)": -116.7, "PBE0-D3(BJ)": -123.3, "r²SCAN-D4": -138.0}, {"member": "Rh(acac)(CO) + SiH2Cl2 → RhH(SiHCl2)(acac)(CO) (acac is acetylacetonate, C5H7O2)", "note": "Its own record has doubts.", "ωB97M-V": -177.5, "PW6B95-D3(BJ)": -172.0, "PBE0-D3(BJ)": -186.4, "r²SCAN-D4": -201.4}, {"member": "Rh(acac)(CO) + SiH4 → RhH(SiH3)(acac)(CO) (acac is acetylacetonate, C5H7O2)", "note": "Its own record has doubts.", "ωB97M-V": -156.5, "PW6B95-D3(BJ)": -153.2, "PBE0-D3(BJ)": -167.9, "r²SCAN-D4": -181.9}], "agreement": {"margin": 4.0, "all methods": {"on_each_member's_sign": {"agree": 17, "disagree": 0}, "on_each_pair's_order": {"agree": 118, "disagree": 7, "too_close_to_tell": 11}}, "PW6B95-D3(BJ) against ωB97M-V": {"on_each_member's_sign": {"agree": 17, "disagree": 0}, "on_each_pair's_order": {"agree": 123, "disagree": 0, "too_close_to_tell": 13}, "mean_difference": 3.75, "mean_absolute_difference_as_percent_of_the_mean_size": 3.8, "mean_absolute_difference_in_changes_between_members_as_percent_of_their_mean_size": 5.1}, "PBE0-D3(BJ) against ωB97M-V": {"on_each_member's_sign": {"agree": 17, "disagree": 0}, "on_each_pair's_order": {"agree": 121, "disagree": 0, "too_close_to_tell": 15}, "mean_difference": -6.24, "mean_absolute_difference_as_percent_of_the_mean_size": 6.0, "mean_absolute_difference_in_changes_between_members_as_percent_of_their_mean_size": 8.6}, "r²SCAN-D4 against ωB97M-V": {"on_each_member's_sign": {"agree": 17, "disagree": 0}, "on_each_pair's_order": {"agree": 118, "disagree": 3, "too_close_to_tell": 15}, "mean_difference": -30.6, "mean_absolute_difference_as_percent_of_the_mean_size": 27.4, "mean_absolute_difference_in_changes_between_members_as_percent_of_their_mean_size": 8.9}}}, {"quantity": "the enthalpy of the fastest path's highest saddle over the free reactants at 298 K, in kJ/mol", "methods_and_checks": ["Single points in def2-TZVPD in PySCF, on ωB97X-D3(BJ) structures (or in a few cases ωB97X-V's) that the learned potential OrbMol-v2 proposed, with harmonic thermal terms. Each is one reaction of free molecules in the gas, which was listed by rule, and the pair may react faster in another way. Against measurements on small molecules, ωB97M-V missed three of our five marks. Its reaction enthalpies are off by 7 kJ/mol on average (8%) in 27 cases with no transition metal, which passed, and by 20 (24%) in 14 with one, which missed. Its 16 rates of abstraction are off threefold on average, which passed. Its 12 other rates are off twentyfold, and their changes between like cases by 106%, which missed. The worst are its only two of transition metals: Ti(NMe2)4 with NH3 is ten million times too slow, for no known reason, and Fe(CO)4 with H2, which changes spin, 20,000 times too fast. Its 20 activation energies are off by 7 kJ/mol (42%), which missed. In that order CCSD(T), which lacks that Ti case, is off by 6%, 16%, elevenfold, eightfold and 21%. Four more cases have no calculated rate. Nearly all the rates are of silanes and germanes, and none is of Mo, W, Ru, Rh or Ir, nor of an exchange between centres, a silylation, an addition to an oxo or a transfer of O."], "members": [{"member": "Rh(acac)(CO) + CH3CH2I → Rh(C2H5)(acac)I(CO) (acac is acetylacetonate, C5H7O2)", "note": "Its own record has doubts.", "ωB97M-V": -27.7, "PW6B95-D3(BJ)": -36.7, "PBE0-D3(BJ)": -40.9, "r²SCAN-D4": -58.2}, {"member": "Rh(acac)(CO) + CH3OH → RhH(CH3O)(acac)(CO) (acac is acetylacetonate, C5H7O2)", "note": "Its own record has doubts.", "ωB97M-V": 14.0, "PW6B95-D3(BJ)": 15.7, "PBE0-D3(BJ)": 7.9, "r²SCAN-D4": -25.7}, {"member": "Rh(acac)(CO) + CH4 → RhH(acac)(CH3)(CO) (acac is acetylacetonate, C5H7O2)", "note": "Its own record has doubts.", "ωB97M-V": -18.2, "PW6B95-D3(BJ)": -11.3, "PBE0-D3(BJ)": -27.1, "r²SCAN-D4": -43.8}, {"member": "Rh(acac)(CO) + H2O → RhH(acac)(OH)(CO) (acac is acetylacetonate, C5H7O2)", "note": "Its own record has doubts.", "ωB97M-V": 15.4, "PW6B95-D3(BJ)": 17.7, "PBE0-D3(BJ)": 9.3, "r²SCAN-D4": -21.7}, {"member": "Rh(acac)(CO) + H2S → RhH(acac)(SH)(CO) (acac is acetylacetonate, C5H7O2)", "note": "Its own record has doubts.", "ωB97M-V": -95.8, "PW6B95-D3(BJ)": -98.3, "PBE0-D3(BJ)": -112.2, "r²SCAN-D4": -132.6}, {"member": "Rh(acac)(CO) + HF → RhH(acac)F(CO) (acac is acetylacetonate, C5H7O2)", "note": "Its own record has doubts.", "ωB97M-V": 16.9, "PW6B95-D3(BJ)": 19.5, "PBE0-D3(BJ)": 13.6, "r²SCAN-D4": -19.8}, {"member": "Rh(acac)(CO) + N2H4 → Rh(acac)(NH2)2(CO) (acac is acetylacetonate, C5H7O2)", "note": "Its own record has doubts.", "ωB97M-V": 49.8, "PW6B95-D3(BJ)": 39.9, "PBE0-D3(BJ)": 36.2, "r²SCAN-D4": -10.0}, {"member": "Rh(acac)(CO) + NH3 → RhH(acac)(NH2)(CO) (acac is acetylacetonate, C5H7O2)", "note": "Its own record has doubts.", "ωB97M-V": 1.9, "PW6B95-D3(BJ)": 5.1, "PBE0-D3(BJ)": -7.3, "r²SCAN-D4": -32.4}, {"member": "Rh(acac)(CO) + SiH2Cl2 → Rh(SiH2Cl)(acac)Cl(CO) (acac is acetylacetonate, C5H7O2)", "note": "Its own record has doubts.", "ωB97M-V": -84.2, "PW6B95-D3(BJ)": -89.0, "PBE0-D3(BJ)": -94.5, "r²SCAN-D4": -105.5}], "agreement": {"margin": 4.0, "all methods": {"on_each_member's_sign": {"agree": 4, "disagree": 5}, "on_each_pair's_order": {"agree": 33, "disagree": 0, "too_close_to_tell": 3}}, "PW6B95-D3(BJ) against ωB97M-V": {"on_each_member's_sign": {"agree": 8, "disagree": 0, "too_close_to_tell": 1}, "on_each_pair's_order": {"agree": 33, "disagree": 0, "too_close_to_tell": 3}, "mean_difference": -1.06, "mean_absolute_difference_as_percent_of_the_mean_size": 13.2, "mean_absolute_difference_in_changes_between_members_as_percent_of_their_mean_size": 12.3}, "PBE0-D3(BJ) against ωB97M-V": {"on_each_member's_sign": {"agree": 8, "disagree": 0, "too_close_to_tell": 1}, "on_each_pair's_order": {"agree": 33, "disagree": 0, "too_close_to_tell": 3}, "mean_difference": -9.68, "mean_absolute_difference_as_percent_of_the_mean_size": 26.9, "mean_absolute_difference_in_changes_between_members_as_percent_of_their_mean_size": 9.0}, "r²SCAN-D4 against ωB97M-V": {"on_each_member's_sign": {"agree": 4, "disagree": 4, "too_close_to_tell": 1}, "on_each_pair's_order": {"agree": 33, "disagree": 0, "too_close_to_tell": 3}, "mean_difference": -35.8, "mean_absolute_difference_as_percent_of_the_mean_size": 99.4, "mean_absolute_difference_in_changes_between_members_as_percent_of_their_mean_size": 21.1}}}]}